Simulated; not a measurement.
{"formula": "Rb5Nb2S4Cl9", "space_group": "Immm", "property": "Bader charges", "method": {"name": "r²SCAN+rVV10, with Bader's analysis of the density", "program": "our DFT code", "known_error": "In our tests on over 100 crystals, our DFT code's and VASP's mean charges of an element differed by 0.01 e in the median, and by about 0.3 e at most, in perchlorates, where our DFT code's match a calculation with all the electrons."}, "notes": ["Sites are numbered by element in the order of the structure's list, and are given only where an element's atoms differ by 0.05 e or more.", "A Bader charge is not an oxidation state: in a salt it's usually smaller, and in an alloy it also counts how the atoms share the space.", "Our own script averages the atoms' charges, and gives any maximum of the density on a bond between two like atoms of a non-metal or metalloid to those atoms.", "The remaining notes are on the crystal's structure and ground state.", "The gap in r²SCAN+rVV10 is typically 20 to 30% too narrow, by our tests."], "structure": {"cell": {"a": 7.013, "b": 9.807, "c": 15.798}, "sites": [["Rb", "2a", 0, 0, 0], ["Rb", "8l", 0, 0.2798, 0.3359], ["Nb", "4j", 0.5, 0, 0.4083], ["S", "8n", 0.2528, 0.3976, 0], ["Cl", "2b", 0, 0.5, 0.5], ["Cl", "8l", 0, 0.2417, 0.1336], ["Cl", "8m", 0.2558, 0, 0.2905]], "relaxed_in": "r²SCAN+rVV10", "starting_structure": "a guess, made by putting other elements into another crystal's structure, and relaxing or resizing it with learned potentials"}, "values": {"mean_charges_e": {"Rb": 0.86, "Nb": 1.9, "S": -0.4, "Cl": -0.73}, "charges_of_unlike_sites_e": {"Cl1": -0.86, "Cl2": -0.71, "Cl3": -0.71}, "mean_basin_volumes_Å3": {"Rb": 27.4, "Nb": 11.7, "S": 23.6, "Cl": 31.7}}, "ground_state": {"method": "r²SCAN+rVV10", "program": "our DFT code", "energy_above_hull_meV_per_atom": 0, "magnetic_order": "none"}, "run_times": {"this_property": ["Our DFT code, r²SCAN+rVV10 single point with Bader charges (20 atoms, 72 k-points): 19 s on 16 vCPUs (Intel Xeon)."]}}